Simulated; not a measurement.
{"series": "Selective deposition: HfI₄ [hafnium tetraiodide] on a layer of each inhibitor on amorphous Si₃N₄ with 4.3 NH₂ and 4.3 NH per nm²", "what_changes": "the inhibitor", "about": "These values are gathered from the members' own records, and the series may have further members that aren't given here. A pair of members is compared in the methods that have both. The methods disagree on it if two put it in opposite orders, each by more than any stated margin, and it's otherwise too close to tell if one is within that margin. Signs are counted likewise. A percentage is null where the mean size is within the margin. Agreement between methods doesn't show that they're right.", "quantities": [{"quantity": "the whole precursor's adsorption energy on the full layer, in eV", "methods_and_checks": ["Plane-wave PAW DFT on slabs in the DFT code. Learned potentials proposed the structures, r²SCAN+rVV10 converged them, and any other method is a single point on those. Energies have no zero-point terms. Each member has the fastest of its searched reactions, by transition-state theory at 250 °C and 10 Pa, so the sort can change along the series. A product can fall back until its by-product leaves, or until a further step uses it up, which is assumed to take a second. An H atom that splits off an arriving molecule on a metal is assumed not to return. The layer is one packing in a small periodic cell, on an ideal slab, and a missing molecule repeats in every cell. A real layer has a range of gaps, and boundaries and dirt, and can spread aside to make room. A co-reactant can also change it, as by hydrolysing a silane's remaining ligands. So these numbers don't say whether a real film grows. No barrier in a layer has been checked against a measurement. Forty cases on layers were searched again, from another seed and with twice the effort. In r²SCAN+rVV10, 76 bound states moved by 0.06 eV on average (5% of the binding), and three were lower by 0.2 to 0.9 eV. 126 reactions' tops moved by 0.15 eV (13% of their mean distance from the gas's level): 12 were lower by 0.2 to 1.3 eV, and 14 higher by 0.2 to 1.0. So the fastest rate at 250 °C moved over a hundredfold on 17 of 75 faces. Both searches share their potentials and their rules for sites, and can miss the same path. These are calculated steps on ideal slabs, and no forecast of whether or where a film grows, even where the methods agree. A rule that we built on such steps called 22 of 50 published cases of selective deposition rightly (44%), where always saying “no selectivity” gets 25."], "members": [{"member": "AcOH [acetic acid]", "r²SCAN+rVV10": -1.4, "rev-vdW-DF2": -1.05, "optB88-vdW": -1.33, "HSE06-D3(BJ)": -1.61, "ωB97M-V": -1.7}, {"member": "Hacac [acetylacetone (enol)]", "r²SCAN+rVV10": -1.54, "rev-vdW-DF2": -1.36, "optB88-vdW": -1.57, "HSE06-D3(BJ)": -1.71}, {"member": "butanal", "r²SCAN+rVV10": -1.76, "rev-vdW-DF2": -1.49, "optB88-vdW": -1.73, "HSE06-D3(BJ)": -2.35}], "agreement": {"margin": 0.1, "all methods": {"on_each_member's_sign": {"agree": 3, "disagree": 0}, "on_each_pair's_order": {"agree": 2, "disagree": 0, "too_close_to_tell": 1}}, "rev-vdW-DF2 against r²SCAN+rVV10": {"on_each_member's_sign": {"agree": 3, "disagree": 0}, "on_each_pair's_order": {"agree": 3, "disagree": 0}, "mean_difference": 0.267, "mean_absolute_difference_as_percent_of_the_mean_size": 17.0, "mean_absolute_difference_in_changes_between_members_as_percent_of_their_mean_size": 47.2}, "optB88-vdW against r²SCAN+rVV10": {"on_each_member's_sign": {"agree": 3, "disagree": 0}, "on_each_pair's_order": {"agree": 3, "disagree": 0}, "mean_difference": 0.0233, "mean_absolute_difference_as_percent_of_the_mean_size": 2.8, "mean_absolute_difference_in_changes_between_members_as_percent_of_their_mean_size": 27.8}, "HSE06-D3(BJ) against r²SCAN+rVV10": {"on_each_member's_sign": {"agree": 3, "disagree": 0}, "on_each_pair's_order": {"agree": 2, "disagree": 0, "too_close_to_tell": 1}, "mean_difference": -0.323, "mean_absolute_difference_as_percent_of_the_mean_size": 20.6, "mean_absolute_difference_in_changes_between_members_as_percent_of_their_mean_size": 116.7}}}, {"quantity": "the energy of the fastest reaction's top on the full layer, from the reactants, in eV", "methods_and_checks": ["Plane-wave PAW DFT on slabs in the DFT code. Learned potentials proposed the structures, r²SCAN+rVV10 converged them, and any other method is a single point on those. Energies have no zero-point terms. Each member has the fastest of its searched reactions, by transition-state theory at 250 °C and 10 Pa, so the sort can change along the series. A product can fall back until its by-product leaves, or until a further step uses it up, which is assumed to take a second. An H atom that splits off an arriving molecule on a metal is assumed not to return. The layer is one packing in a small periodic cell, on an ideal slab, and a missing molecule repeats in every cell. A real layer has a range of gaps, and boundaries and dirt, and can spread aside to make room. A co-reactant can also change it, as by hydrolysing a silane's remaining ligands. So these numbers don't say whether a real film grows. No barrier in a layer has been checked against a measurement. Forty cases on layers were searched again, from another seed and with twice the effort. In r²SCAN+rVV10, 76 bound states moved by 0.06 eV on average (5% of the binding), and three were lower by 0.2 to 0.9 eV. 126 reactions' tops moved by 0.15 eV (13% of their mean distance from the gas's level): 12 were lower by 0.2 to 1.3 eV, and 14 higher by 0.2 to 1.0. So the fastest rate at 250 °C moved over a hundredfold on 17 of 75 faces. Both searches share their potentials and their rules for sites, and can miss the same path. These are calculated steps on ideal slabs, and no forecast of whether or where a film grows, even where the methods agree. A rule that we built on such steps called 22 of 50 published cases of selective deposition rightly (44%), where always saying “no selectivity” gets 25."], "members": [{"member": "AcOH [acetic acid]", "note": "N–H* + HfI₄ → N–HfI₃* + HI.", "r²SCAN+rVV10": 0.36, "rev-vdW-DF2": 0.69, "optB88-vdW": 0.38, "HSE06-D3(BJ)": 0.08, "ωB97M-V": 0.0}, {"member": "Hacac [acetylacetone (enol)]", "note": "[C₅H₇O₂]* + HfI₄ → I* + [C₅H₇O₂]HfI₃, where the inhibitor's group is in square brackets.", "r²SCAN+rVV10": 2.34, "rev-vdW-DF2": 2.47, "optB88-vdW": 2.22, "HSE06-D3(BJ)": 2.24}, {"member": "butanal", "note": "N–H* + HfI₄ → N–HfI₃* + HI. Somewhere on its path other bonds changed too, or an inhibitor was pushed up.", "rev-vdW-DF2": -1.03, "HSE06-D3(BJ)": -1.81}]}, {"quantity": "the whole precursor's adsorption energy on the layer with one molecule missing, in eV", "methods_and_checks": ["Plane-wave PAW DFT on slabs in the DFT code. Learned potentials proposed the structures, r²SCAN+rVV10 converged them, and any other method is a single point on those. Energies have no zero-point terms. Each member has the fastest of its searched reactions, by transition-state theory at 250 °C and 10 Pa, so the sort can change along the series. A product can fall back until its by-product leaves, or until a further step uses it up, which is assumed to take a second. An H atom that splits off an arriving molecule on a metal is assumed not to return. The layer is one packing in a small periodic cell, on an ideal slab, and a missing molecule repeats in every cell. A real layer has a range of gaps, and boundaries and dirt, and can spread aside to make room. A co-reactant can also change it, as by hydrolysing a silane's remaining ligands. So these numbers don't say whether a real film grows. No barrier in a layer has been checked against a measurement. Forty cases on layers were searched again, from another seed and with twice the effort. In r²SCAN+rVV10, 76 bound states moved by 0.06 eV on average (5% of the binding), and three were lower by 0.2 to 0.9 eV. 126 reactions' tops moved by 0.15 eV (13% of their mean distance from the gas's level): 12 were lower by 0.2 to 1.3 eV, and 14 higher by 0.2 to 1.0. So the fastest rate at 250 °C moved over a hundredfold on 17 of 75 faces. Both searches share their potentials and their rules for sites, and can miss the same path. These are calculated steps on ideal slabs, and no forecast of whether or where a film grows, even where the methods agree. A rule that we built on such steps called 22 of 50 published cases of selective deposition rightly (44%), where always saying “no selectivity” gets 25."], "members": [{"member": "AcOH [acetic acid]", "r²SCAN+rVV10": -1.84, "rev-vdW-DF2": -1.44, "optB88-vdW": -1.77, "HSE06-D3(BJ)": -2.25, "ωB97M-V": -2.25}, {"member": "Hacac [acetylacetone (enol)]", "r²SCAN+rVV10": -1.66, "rev-vdW-DF2": -1.44, "optB88-vdW": -1.67, "HSE06-D3(BJ)": -1.79, "ωB97M-V": -1.74}], "agreement": {"margin": 0.1, "all methods": {"on_each_member's_sign": {"agree": 2, "disagree": 0}, "on_each_pair's_order": {"agree": 0, "disagree": 0, "too_close_to_tell": 1}}, "rev-vdW-DF2 against r²SCAN+rVV10": {"on_each_member's_sign": {"agree": 2, "disagree": 0}, "on_each_pair's_order": {"agree": 0, "disagree": 0, "too_close_to_tell": 1}, "mean_difference": 0.31, "mean_absolute_difference_as_percent_of_the_mean_size": 17.7, "mean_absolute_difference_in_changes_between_members_as_percent_of_their_mean_size": 100.0}, "optB88-vdW against r²SCAN+rVV10": {"on_each_member's_sign": {"agree": 2, "disagree": 0}, "on_each_pair's_order": {"agree": 0, "disagree": 0, "too_close_to_tell": 1}, "mean_difference": 0.03, "mean_absolute_difference_as_percent_of_the_mean_size": 2.3, "mean_absolute_difference_in_changes_between_members_as_percent_of_their_mean_size": 44.4}, "HSE06-D3(BJ) against r²SCAN+rVV10": {"on_each_member's_sign": {"agree": 2, "disagree": 0}, "on_each_pair's_order": {"agree": 1, "disagree": 0}, "mean_difference": -0.27, "mean_absolute_difference_as_percent_of_the_mean_size": 15.4, "mean_absolute_difference_in_changes_between_members_as_percent_of_their_mean_size": 155.6}, "ωB97M-V against r²SCAN+rVV10": {"on_each_member's_sign": {"agree": 2, "disagree": 0}, "on_each_pair's_order": {"agree": 1, "disagree": 0}, "mean_difference": -0.245, "mean_absolute_difference_as_percent_of_the_mean_size": 14.0, "mean_absolute_difference_in_changes_between_members_as_percent_of_their_mean_size": 183.3}}}, {"quantity": "the energy of the fastest reaction's top on the layer with one molecule missing, from the reactants, in eV", "methods_and_checks": ["Plane-wave PAW DFT on slabs in the DFT code. Learned potentials proposed the structures, r²SCAN+rVV10 converged them, and any other method is a single point on those. Energies have no zero-point terms. Each member has the fastest of its searched reactions, by transition-state theory at 250 °C and 10 Pa, so the sort can change along the series. A product can fall back until its by-product leaves, or until a further step uses it up, which is assumed to take a second. An H atom that splits off an arriving molecule on a metal is assumed not to return. The layer is one packing in a small periodic cell, on an ideal slab, and a missing molecule repeats in every cell. A real layer has a range of gaps, and boundaries and dirt, and can spread aside to make room. A co-reactant can also change it, as by hydrolysing a silane's remaining ligands. So these numbers don't say whether a real film grows. No barrier in a layer has been checked against a measurement. Forty cases on layers were searched again, from another seed and with twice the effort. In r²SCAN+rVV10, 76 bound states moved by 0.06 eV on average (5% of the binding), and three were lower by 0.2 to 0.9 eV. 126 reactions' tops moved by 0.15 eV (13% of their mean distance from the gas's level): 12 were lower by 0.2 to 1.3 eV, and 14 higher by 0.2 to 1.0. So the fastest rate at 250 °C moved over a hundredfold on 17 of 75 faces. Both searches share their potentials and their rules for sites, and can miss the same path. These are calculated steps on ideal slabs, and no forecast of whether or where a film grows, even where the methods agree. A rule that we built on such steps called 22 of 50 published cases of selective deposition rightly (44%), where always saying “no selectivity” gets 25."], "members": [{"member": "AcOH [acetic acid]", "note": "N–H* + HfI₄ → N–HfI₃* + HI.", "r²SCAN+rVV10": -0.14, "rev-vdW-DF2": 0.16, "optB88-vdW": -0.16, "HSE06-D3(BJ)": -0.49, "ωB97M-V": -0.43}, {"member": "Hacac [acetylacetone (enol)]", "note": "[C₅H₇O₂]* + HfI₄ → I* + [C₅H₇O₂]HfI₃, where the inhibitor's group is in square brackets.", "r²SCAN+rVV10": 0.46, "rev-vdW-DF2": 0.63, "optB88-vdW": 0.32, "HSE06-D3(BJ)": 0.28, "ωB97M-V": 0.18}], "agreement": {"margin": 0.1, "all methods": {"on_each_member's_sign": {"agree": 1, "disagree": 1}, "on_each_pair's_order": {"agree": 1, "disagree": 0}}, "rev-vdW-DF2 against r²SCAN+rVV10": {"on_each_member's_sign": {"agree": 1, "disagree": 1}, "on_each_pair's_order": {"agree": 1, "disagree": 0}, "mean_difference": 0.235, "mean_absolute_difference_as_percent_of_the_mean_size": 78.3, "mean_absolute_difference_in_changes_between_members_as_percent_of_their_mean_size": 21.7}, "optB88-vdW against r²SCAN+rVV10": {"on_each_member's_sign": {"agree": 2, "disagree": 0}, "on_each_pair's_order": {"agree": 1, "disagree": 0}, "mean_difference": -0.08, "mean_absolute_difference_as_percent_of_the_mean_size": 26.7, "mean_absolute_difference_in_changes_between_members_as_percent_of_their_mean_size": 20.0}, "HSE06-D3(BJ) against r²SCAN+rVV10": {"on_each_member's_sign": {"agree": 2, "disagree": 0}, "on_each_pair's_order": {"agree": 1, "disagree": 0}, "mean_difference": -0.265, "mean_absolute_difference_as_percent_of_the_mean_size": 88.3, "mean_absolute_difference_in_changes_between_members_as_percent_of_their_mean_size": 28.3}, "ωB97M-V against r²SCAN+rVV10": {"on_each_member's_sign": {"agree": 2, "disagree": 0}, "on_each_pair's_order": {"agree": 1, "disagree": 0}, "mean_difference": -0.285, "mean_absolute_difference_as_percent_of_the_mean_size": 95.0, "mean_absolute_difference_in_changes_between_members_as_percent_of_their_mean_size": 1.7}}}]}